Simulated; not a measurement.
{"formula": "Fr2MnSe2", "space_group": "Ibam", "property": "orbital make-up of the electronic states", "method": {"name": "r²SCAN+rVV10, with Löwdin's projections of the states", "program": "our DFT code", "known_error": "In our tests on 61 crystals, our DFT code and VASP agreed within 0.05 eV on a centre and 1 point on a share nine times in ten, but another choice of orbitals often changes a share by 10 to 60% of itself, and typically moves a centre by 0.1 eV, or by 0.3 for an early metal's d and 0.7 for a metal's p."}, "notes": ["Our DFT code projects the states on free atoms' orbitals, made orthogonal by Löwdin's method, and our own script averages over energy, so counts and shares are approximate.", "A shell's centre is the mean energy of the middle 80% of its filled states, over all its element's atoms, and its marks are the means around their 10% and 90% points. Its count includes its share of the bonds, so a formally empty shell has one too.", "Energies are from the valence-band top, and states are counted down to −12 eV, or −17 for Se 4p. A shell may have gaps between its marks, so its centre is a mean and needn't be a level. Weight in a distant band can pull a mark far out, and the centre too.", "The shares of the highest filled and the lowest empty state are means over any states that are degenerate with them. Those within 0.3 eV can differ, since a flatter band nearby can outweigh that state.", "These states are calculated without spin–orbit coupling, which would split Se 4p.", "The remaining notes are on the crystal's structure and ground state.", "Nearly all the compounds of Fr from which the hull is built are copies of like elements' compounds, so a missing competing phase is likelier than usual.", "Without a U, the gap in r²SCAN+rVV10 of a compound with moments on an open d shell can be several times too narrow.", "r²SCAN+rVV10 can choose the wrong magnetic order, or give one to a crystal that really has none."], "caution": "Some of these results are doubtful; see the notes after them.", "structure": {"cell": {"a": 7.63, "b": 14.608, "c": 6.661}, "sites": [["Fr", "8j", 0.1627, 0.3496, 0], ["Mn", "4a", 0, 0, 0.25], ["Se", "8j", 0.1767, 0.0949, 0]], "relaxed_in": "r²SCAN+rVV10", "starting_structure": "a guess, made by putting other elements into another crystal's structure, with its cell estimated from like compounds, by learned potentials and a fit to DFT's volumes"}, "values": {"filled_shells": {"Mn 3d": {"electrons_per_atom": 5.4, "centre_eV": -2.29, "lower_mark_eV": -3.1, "upper_mark_eV": -0.4}, "Se 4p": {"electrons_per_atom": 5.2, "centre_eV": -1.62, "lower_mark_eV": -3.2, "upper_mark_eV": -0.3}}, "shares_within_0.3_eV_of_the_valence_band_top_percent": {"Se 4p": 66, "Mn 3d": 27, "the rest": 7}, "shares_within_0.3_eV_of_the_conduction_band_bottom_percent": {"Mn 3d": 5, "Se 4p": 2, "the rest": 93}, "shares_of_the_highest_filled_state_percent": {"Se 4p": 72, "Mn 3d": 22, "the rest": 6}, "shares_of_the_lowest_empty_state_percent": {"Mn 3d": 1, "the rest": 99}}, "ground_state": {"method": "r²SCAN+rVV10", "program": "our DFT code", "energy_above_hull_meV_per_atom": 0, "magnetic_order": "antiferromagnetic"}, "notes_on_the_results": {"notes": ["The rest of the states lies in shells that aren't named, such as most elements' outer s, or in no orbital, as between the atoms. At the conduction-band bottom it is so large that the named shells are a poor description. Most metals' empty p shells aren't projected on, so their neighbours' counts and shares take in part of that weight."]}, "run_times": {"this_property": ["Our DFT code, r²SCAN+rVV10 single point with density of states (20 atoms, 48 k-points, 288-point k-mesh for the density of states, spin-polarised): 5.8 min on 16 vCPUs (Intel Xeon)."]}}